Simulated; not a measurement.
{"property": "how strain changes a point defect's energies", "host": "SiGe ordered as zinc blende", "formula": "SiGe", "defect": "Sb on a site of Si", "symbol": "Sb_Si", "method": "Plane-wave PAW DFT, in a supercell of 256 sites with one k-point away from Γ, Gaussian smearing of 0.01 eV and no symmetry, at 0 K and without vibrations, dispersion or spin–orbit coupling. Each charge starts from its own lowest site, structure and spin, which a search of many sites, rebonded shapes and random moves had found in r²SCAN and HSE06, without strain and with an older build. HSE06 relaxed the atoms to 0.005 eV/Å without strain, and to 0.01 at each strain of the series. DD-r²SCAN and r²SCAN each moved the atoms again, without strain. Each method has its own lattice and elastic constants, and its cutoff's middle is 390 eV in HSE06, 450 eV in DD-r²SCAN and 450 eV in r²SCAN. DD-r²SCAN is a dielectric-dependent global hybrid on r²SCAN, whose 7.7% of exact exchange is the inverse of r²SCAN's optical permittivity. G₀W₀ gives only the slope of the host's gap, on r²SCAN's orbitals and lattice and among 6×6×6 k-points. Each relaxed cell was searched for lower electronic states. A strained one starts from the unstrained structure and magnetic order, so another form may come lower under strain. Dipoles come from the stress less the perfect supercell's, averaged over the defect's own symmetry. Charged formation energies have Kumagai and Oba's correction, with r²SCAN's static permittivity and its slope in the strain. Their dipoles take the band edge's own slope, in place of the program's estimated offset.", "known_error": "Against measurements, and as a share of their mean size, HSE06 missed the volumes of 12 dopants in Si, Ge, GaAs and diamond by 20% on average, the pressure shifts of 16 levels in Si, Ge, GaAs and InP by 19%, and the traceless dipoles of 6 defects in Si and diamond by 26%, with every clear sign right. Most of those levels' shifts are largely the band's own. No other host was checked, and so no oxide or nitride.", "definitions": "Strain and stress are positive in tension. The conventional cell's a lies along x and its b in the plane of x and y, and tensors are listed as xx, yy, zz, yz, xz and xy. The elastic dipole is minus the formation energy's slope in the strain, with the atoms' chemical potentials fixed. The relaxation volume is that energy's slope in the pressure, where 1 Å³ is 6.24 meV/GPa. It's the crystal's change of volume at a fixed number of sites. An atom's listed neighbours are only its nearest, and may leave out bonds that are over about a tenth longer. A charged defect's values depend on where its electrons go, and have the Fermi level tied to the valence band's top unless they name the conduction band. Where a strain splits either edge, dipoles and slopes take its mean, while the series takes the highest valence state and the lowest conduction one. Under biaxial strain the crystal is a film on the named plane with a free face, and under uniaxial stress a bar along the named direction with free sides, both by linear elasticity.", "notes": [], "host_crystal": {"space_group": "F-43m", "a_b_c_Å": {"HSE06": [5.551, 5.551, 5.551], "DD-r²SCAN": [5.539, 5.539, 5.539], "r²SCAN": [5.547, 5.547, 5.547]}, "volume_per_atom_Å3": {"HSE06": 21.38, "DD-r²SCAN": 21.24, "r²SCAN": 21.33}, "bulk_modulus_GPa": {"HSE06": 85, "DD-r²SCAN": 87, "r²SCAN": 84}, "elastic_constants_in_HSE06_GPa": {"C11": 150, "C12": 53, "C44": 76}, "band_gap_eV": {"HSE06": 1.1, "DD-r²SCAN": 1.08, "r²SCAN": 0.77}, "gap_under_pressure_meV_per_GPa": {"HSE06": -17.6, "DD-r²SCAN": -16.5, "r²SCAN": -17.5, "G₀W₀": -11.4}, "dipole_to_add_per_unit_charge_for_the_conduction_band_in_HSE06_eV": [-1.5, -1.5, -1.5, 0.0, 0.0, 0.0]}, "states": [{"charge": 1, "net_spin_μB": 0, "structure_in_HSE06": {"point_group_within_0.04_Å": "-43m", "in_words": "One Sb has 4 Ge at 2.61 Å, and lies on a site of Si, which in the perfect crystal has 4 neighbours at a mean 2.40 Å.", "nearest_atoms_Å": ["Sb 0.00 0.00 0.00", "Ge 1.51 -1.51 -1.51", "Ge -1.51 1.51 -1.51", "Ge -1.51 -1.51 1.51", "Ge 1.51 1.51 1.51"]}, "Bader_charges_and_volumes_in_HSE06": "Sb -0.07 e and 30.2 Å³; the perfect host's Ge -0.29 e and 23.2 Å³; the perfect host's Si +0.29 e and 19.6 Å³", "elastic_dipole_eV": {"HSE06": [7.2, 7.2, 7.2, 0.0, 0.0, 0.0], "DD-r²SCAN": [7.4, 7.4, 7.4, 0.0, 0.0, 0.0], "r²SCAN": [7.3, 7.3, 7.3, 0.0, 0.0, 0.0]}, "relaxation_volume_Å3": {"HSE06": 13.5, "DD-r²SCAN": 13.6, "r²SCAN": 13.9}, "relaxation_volume_with_the_Fermi_level_at_the_conduction_band_Å3": {"HSE06": 10.7, "DD-r²SCAN": 11.0, "r²SCAN": 11.1}, "slopes_of_the_formation_energy": {"meV_per_%_of_biaxial_strain": {"(0 0 1)": {"HSE06": -93, "DD-r²SCAN": -96, "r²SCAN": -95}}, "meV_per_%_of_strain_under_uniaxial_stress": {"[1 1 0]": {"HSE06": -45, "DD-r²SCAN": -46, "r²SCAN": -46}}}}], "agreement_of_the_methods": "Each of the defect's volumes and slopes has 3 methods. Of the 4 that aren't close to zero, they agree on every sign, and their range is a median 3% of the largest size.", "series_in_HSE06": {"hydrostatic_pressure": {"volume_change_%": [-1.5, 0.0, 1.5], "pressure_GPa": [1.32, 0.0, -1.23], "band_gap_eV": [1.074, 1.096, 1.118], "charge_+1": {"change_in_formation_energy_meV": [109, 0, -105], "the_same_at_the_conduction_band_meV": [87, 0, -84], "mean_distance_from_Sb_to_its_4_nearest_Ge_Å": [2.6, 2.613, 2.627]}}, "biaxial_strain_on_(0 0 1)": {"strain_%": [-2.0, -1.0, 0.0, 1.0, 2.0], "stress_GPa": [-3.53, -1.71, 0.0, 1.6, 3.09], "volume_change_per_unit_strain": 1.29, "band_gap_eV": [0.855, 0.977, 1.096, 0.923, 0.755], "rise_of_the_valence_top_beyond_its_mean_slope_meV": [99, 47, 0, 88, 174], "what_spin–orbit_coupling_would_add_to_that_rise_meV": [1, 0, 0, -29, -40], "charge_+1": {"change_in_formation_energy_meV": [286, 140, 0, -4, -9], "the_same_at_the_conduction_band_meV": [44, 21, 0, -177, -350], "mean_distance_from_Sb_to_its_4_nearest_Ge_Å": [2.593, 2.603, 2.613, 2.624, 2.634]}}, "uniaxial_stress_along_[1 1 0]": {"strain_%": [-1.0, 0.0, 1.0], "stress_GPa": [-1.62, 0.0, 1.55], "volume_change_per_unit_strain": 0.62, "band_gap_eV": [0.991, 1.096, 1.006], "rise_of_the_valence_top_beyond_its_mean_slope_meV": [71, 0, 42], "what_spin–orbit_coupling_would_add_to_that_rise_meV": [-24, 0, -8], "charge_+1": {"change_in_formation_energy_meV": [116, 0, -3], "the_same_at_the_conduction_band_meV": [10, 0, -93], "mean_distance_from_Sb_to_its_4_nearest_Ge_Å": [2.609, 2.613, 2.619]}}}, "run_times": ["HSE06 relaxation and search for lower states of the perfect supercell, in the DFT code (256 atoms): 55 s on one H200.", "HSE06 relaxation and search for lower states, in the DFT code (256 atoms): 54 s on one H200.", "HSE06 relaxations and searches for lower states under strain of the perfect supercell, in the DFT code, 3 runs (256 atoms): 92 to 180 s each on one H200.", "HSE06 relaxations and searches for lower states under strain, in the DFT code (256 atoms): 379 s on one H200.", "DD-r²SCAN relaxation and search for lower states of the perfect supercell, in the DFT code (256 atoms): 74 s on one H200.", "DD-r²SCAN relaxation and search for lower states, in the DFT code (256 atoms): 72 s on one H200.", "r²SCAN relaxation and search for lower states of the perfect supercell, in the DFT code (256 atoms): 131 s on 32 vCPUs (AMD EPYC).", "r²SCAN relaxation and search for lower states, in the DFT code (256 atoms): 303 s on 32 vCPUs (Intel Xeon)."]}